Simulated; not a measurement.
{"formula": "La11Au4Al9", "space_group": "Cmmm", "property": "Bader charges", "method": {"name": "r²SCAN, with Bader's analysis of the density", "program": "our DFT code", "known_error": "In our tests on over 100 crystals, our DFT code's and VASP's mean charges of an element differed by 0.01 e in the median, and by about 0.3 e at most, in perchlorates, where our DFT code's match a calculation with all the electrons."}, "notes": ["Sites are numbered by element in the order of the structure's list, and are given only where an element's atoms differ by 0.05 e or more.", "A Bader charge is not an oxidation state: in a salt it's usually smaller, and in an alloy it also counts how the atoms share the space.", "Our own script averages the atoms' charges, and gives any maximum of the density on a bond between two like atoms of a non-metal or metalloid to those atoms.", "Electrons between the atoms, as in an electride, count as an atom's unless the density has a maximum there.", "The values leave out spin–orbit coupling."], "structure": {"cell": {"a": 14.685, "b": 22.237, "c": 3.909}, "sites": [["La", "2a", 0, 0, 0], ["La", "4g", 0.3026, 0, 0], ["La", "4i", 0, 0.1629, 0], ["La", "4i", 0, 0.3702, 0], ["La", "8p", 0.2306, 0.1794, 0], ["Au", "8q", 0.1581, 0.3974, 0.5], ["Al", "2c", 0.5, 0, 0.5], ["Al", "8q", 0.0978, 0.269, 0.5], ["Al", "8q", 0.1484, 0.0704, 0.5]], "relaxed_in": "r²SCAN", "starting_structure": "a guess, made by putting other elements into a known structure and scaling its cell"}, "values": {"mean_charges_e": {"La": 1.21, "Au": -1.65, "Al": -0.75}, "charges_of_unlike_sites_e": {"La1": 1.1, "La2": 1.44, "La3": 1.07, "La4": 1.42, "La5": 1.1, "Al1": -0.38, "Al2": -0.82, "Al3": -0.77}, "mean_basin_volumes_Å3": {"La": 24.4, "Au": 29.1, "Al": 28.2}}, "ground_state": {"method": "r²SCAN", "program": "our DFT code", "energy_above_hull_meV_per_atom": 69, "magnetic_order": "none"}, "run_times": {"this_property": ["Our DFT code, r²SCAN single point with Bader charges (24 atoms, 168 k-points): 21 s on 16 vCPUs (AMD EPYC)."]}}